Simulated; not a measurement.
{"formula": "La4PdAl12", "space_group": "Im-3m", "property": "plasma frequency and Fermi velocity", "method": {"name": "r²SCAN", "program": "The DFT code and BoltzTraP2 26.3.1", "known_error": "In our tests on 28 metals, its plasma frequencies missed the measured ones by 13% in the median and were mostly too high, most of all in the magnets Fe and FeSn, at 1.7 and 2.6 times the measured."}, "notes": ["BoltzTraP2 interpolated the bands from 1059 irreducible k-points. The sums over the Fermi surface are at 300 K, without spin–orbit coupling. The plasma frequency is Drude's, unscreened. All electrons are taken to have one mean free path λ, which isn't calculated. Correlations that make electrons heavier are left out."], "values": {"plasma_frequency_eV": 2.88, "rms_fermi_velocity_1e5_m_per_s": 5.02, "resistivity_times_mean_free_path_1e-16_ohm_m2": 32.7}, "structure": {"cell": {"a": 8.934}, "sites": [["La", "8c", 0.25, 0.25, 0.25], ["Pd", "2a", 0, 0, 0], ["Al", "12d", 0.25, 0, 0.5], ["Al", "12e", 0.2942, 0, 0]], "relaxed_in": "r²SCAN", "starting_structure": "a guess, made by putting other elements into a known structure and scaling its cell"}, "ground_state": {"method": "r²SCAN", "program": "dft", "energy_above_hull_meV_per_atom": 79, "magnetic_order": "none"}, "notes_on_the_results": {"notes": ["On their own k-mesh, these sums have 0.26 states per eV and atom at the Fermi level."]}, "run_times": {"this_property": ["r²SCAN single point with band energies (17 atoms, 5×5×5 k-mesh, bands at 16 k-points): 12 s on 4 vCPUs (AMD EPYC).", "r²SCAN single point with band energies, 10 runs (17 atoms, 5×5×5 k-mesh): from 9 s (bands at 35 k-points) to 44 s (bands at 1,059 k-points) on 16 vCPUs (AMD EPYC), summing to 3.5 min.", "BoltzTraP2, band interpolation and Boltzmann transport, 6 runs (17 atoms, 6 bands): from 2 s (16 irreducible k-points) to 22 s (1,059 irreducible k-points) on 4 vCPUs (AMD EPYC), summing to 43 s.", "Together these used 59 vCPU-minutes."]}}